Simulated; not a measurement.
{"formula": "FrSb2S4", "space_group": "P-1", "property": "orbital make-up of the electronic states", "method": {"name": "r²SCAN+rVV10, with Löwdin's projections of the states", "program": "our DFT code", "known_error": "In our tests on 61 crystals, our DFT code and VASP agreed within 0.05 eV on a centre and 1 point on a share nine times in ten, but another choice of orbitals often changes a share by 10 to 60% of itself, and typically moves a centre by 0.1 eV, or by 0.3 for an early metal's d and 0.7 for a metal's p."}, "notes": ["Our DFT code projects the states on free atoms' orbitals, made orthogonal by Löwdin's method, and our own script averages over energy, so counts and shares are approximate.", "A shell's centre is the mean energy of the middle 80% of its filled states, over all its element's atoms, and its marks are the means around their 10% and 90% points. Its count includes its share of the bonds, so a formally empty shell has one too.", "Energies are from the valence-band top, and states are counted down to −17 eV. A shell may have gaps between its marks, so its centre is a mean and needn't be a level. Weight in a distant band can pull a mark far out, and the centre too.", "The shares of the highest filled and the lowest empty state are means over any states that are degenerate with them. Those within 0.3 eV can differ, since a flatter band nearby can outweigh that state.", "The rest of the states lies in shells that aren't named, such as most elements' outer s, or in no orbital, as between the atoms. Most metals' empty p shells aren't projected on, so their neighbours' counts and shares take in part of that weight.", "These states are calculated without spin–orbit coupling, which would split Sb 5p.", "The remaining notes are on the crystal's structure and ground state.", "Nearly all the compounds of Fr from which the hull is built are copies of like elements' compounds, so a missing competing phase is likelier than usual.", "The gap in r²SCAN+rVV10 is typically 20 to 30% too narrow, by our tests."], "values": {"filled_shells": {"Sb 5s": {"electrons_per_atom": 1.8, "centre_eV": -8.37, "lower_mark_eV": -13.6, "upper_mark_eV": -1.5}, "Sb 5p": {"electrons_per_atom": 2.5, "centre_eV": null, "lower_mark_eV": null, "upper_mark_eV": -1.5}, "S 3p": {"electrons_per_atom": 4.6, "centre_eV": -2.56, "lower_mark_eV": -6.1, "upper_mark_eV": -0.6}}, "shares_within_0.3_eV_of_the_valence_band_top_percent": {"S 3p": 81, "Sb 5s": 9, "Sb 5p": 7, "the rest": 3}, "shares_within_0.3_eV_of_the_conduction_band_bottom_percent": {"Sb 5p": 45, "S 3p": 35, "Sb 5s": 7, "the rest": 13}, "shares_of_the_highest_filled_state_percent": {"S 3p": 81, "Sb 5s": 9, "Sb 5p": 6, "the rest": 3}, "shares_of_the_lowest_empty_state_percent": {"Sb 5p": 44, "S 3p": 36, "Sb 5s": 8, "the rest": 12}}, "structure": {"cell": {"a": 6.469, "b": 6.76, "c": 9.688, "alpha": 80.33, "beta": 88.97, "gamma": 75.28}, "sites": [["Fr", "2i", 0.1772, 0.1643, 0.0684], ["Sb", "2i", 0.1602, 0.1839, 0.5457], ["Sb", "2i", 0.4149, 0.5941, 0.6759], ["S", "2i", 0.0875, 0.475, 0.7129], ["S", "2i", 0.2041, 0.8411, 0.4108], ["S", "2i", 0.3119, 0.9265, 0.7618], ["S", "2i", 0.4131, 0.5767, 0.0761]], "relaxed_in": "r²SCAN+rVV10", "starting_structure": "a guess, made by putting other elements into another crystal's structure, with its cell estimated from like compounds, by learned potentials and a fit to DFT's volumes"}, "ground_state": {"method": "r²SCAN+rVV10", "program": "our DFT code", "energy_above_hull_meV_per_atom": 0, "magnetic_order": "none"}, "notes_on_the_results": {"notes": ["Part of Sb 5p lies far down, among the s bands, which pull its lower mark down to −12.0 eV, and can pull its centre too, which comes out at −4.29 eV, so neither is given as a value."]}, "run_times": {"this_property": ["Our DFT code, r²SCAN+rVV10 single point with density of states (14 atoms, 48 k-points, 486-point k-mesh for the density of states): 87 s on 16 vCPUs (Intel Xeon)."]}}